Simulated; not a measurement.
{"formula": "YAuGa3", "space_group": "I-4m2", "property": "plasma frequency and Fermi velocity", "method": {"name": "r²SCAN", "program": "The DFT code and BoltzTraP2 26.3.1", "known_error": "In our tests on 28 metals, its plasma frequencies missed the measured ones by 13% in the median and were mostly too high, most of all in the magnets Fe and FeSn, at 1.7 and 2.6 times the measured."}, "notes": ["BoltzTraP2 interpolated the bands from 187 irreducible k-points. The sums over the Fermi surface are at 300 K, without spin–orbit coupling. The plasma frequency is Drude's, unscreened. All electrons are taken to have one mean free path λ, which isn't calculated. Correlations that make electrons heavier are left out."], "structure": {"cell": {"a": 4.179, "c": 10.807}, "sites": [["Y", "2a", 0, 0, 0], ["Au", "2c", 0, 0.5, 0.25], ["Ga", "2d", 0, 0.5, 0.75], ["Ga", "4e", 0, 0, 0.3893]], "relaxed_in": "r²SCAN", "starting_structure": "a guess, made by putting other elements into a known structure and scaling its cell"}, "values": {"plasma_frequency_eV": 4.5, "rms_fermi_velocity_1e5_m_per_s": 9.1, "resistivity_times_mean_free_path_1e-16_ohm_m2": 23.1, "lowest_plasma_frequency_eV": 3.29, "highest_plasma_frequency_eV": 5.0, "resistivity_times_mean_free_path_along_best_axis_1e-16_ohm_m2": 20.0, "resistivity_times_mean_free_path_along_worst_axis_1e-16_ohm_m2": 33.3}, "ground_state": {"method": "r²SCAN", "program": "dft", "energy_above_hull_meV_per_atom": 19, "magnetic_order": "none"}, "notes_on_the_results": {"notes": ["The plasma frequency is 5.00 eV in the ab plane and 3.29 along c, with a root mean square of 4.50. On their own k-mesh, these sums have 0.18 states per eV and atom at the Fermi level.", "The resistivity times λ is 20.0 × 10⁻¹⁶ Ω m² in the ab plane and 33.3 along c, with a harmonic mean of 23.1.", "The remaining notes are on the crystal's structure and ground state.", "The crystal lies 19 meV per atom above another structure of this formula, one built by analogy with a form of SmAuGa₃, in space group I4mm."]}, "run_times": {"this_property": ["r²SCAN single point with band energies, 3 runs (5 atoms, 512 k-points): from 18 s (bands at 89 k-points) to 57 s (bands at 187 k-points) on 4 vCPUs (Intel Xeon), summing to 1.7 min.", "BoltzTraP2, band interpolation and Boltzmann transport, 2 runs (5 atoms, 2 bands): 6 s (89 irreducible k-points) and 6 s (187 irreducible k-points) on 4 vCPUs (AMD EPYC).", "Together these used 7.7 vCPU-minutes."]}}